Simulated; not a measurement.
{"film": "amorphous In–Nb oxide (In:Nb = 5:1)", "defect": "one H in an oxygen vacancy", "series": "Single H atoms in oxygen vacancies in amorphous In–Nb oxide (In:Nb = 5:1), from site to site", "method": "Plane-wave PAW DFT in our DFT code, at the one k-point (¼, ¼, ¼) and at the film's own fixed lattice. r²SCAN found the structures, with the middle of a smooth cutoff at 330 eV in the searches and then at 540 eV. HSE06, DD-PBE0 and HISS are single points at those structures, at 510 eV. DD-PBE0 has 1/ε∞ = 0.242 of exact exchange, by the film's calculated ε∞, and HISS is a double range-separated hybrid. An even number of electrons was relaxed without spin, and then tested for a lower magnetic state in r²SCAN, but in the hybrids' single points only at saddles with a narrow gap, and where Nb has about a fifth or more of r²SCAN's highest filled level. \"HSE06, relaxed\" is no single point, but has each structure converged again in HSE06. At each charge DFT relaxed starting structures about the site, and for a full shell that stayed there a learned potential proposed more. The lowest form at the site was taken, which needn't be the lowest in the cell. Where hops were searched, it then settled, step by step, into any lower minimum that it reaches with its electrons kept, either over less than 0.2 eV or, if that minimum is no hop away, by a way no higher than its lowest hop. Values are for the settled form unless they say otherwise. No search was made for single electrons on one or two Nb ions, which r²SCAN may not hold. Only forms with the H on metal were searched, and a hydroxyl beside trapped electrons may lie lower, as one did by 1.1 eV in r²SCAN in a cell of amorphous SnO₂. Further electrons count as the defect's if a metal within 4.2 Å of the H has a good share of them, so their trap may be a new bond beside it. Some starts at −1 moved metals, an O or the H by 1 to 3 Å to make room for one, and how fast such a form arises is unknown. The learned potential followed up only the first round of those starts, and only where that gave a new or lower form. A hop moves an O or H by over 1.5 Å to another site, or changes what an H is bonded to. It keeps any trapped electrons at every minimum and saddle on its way, and in r²SCAN has a barrier back of at least 0.15 eV. Its barrier is r²SCAN's highest saddle over the start, with no zero-point energy or correction for images. Where it has several, those within 0.1 eV of that one were tested too, and some lower ones, as where its prefactor is large. Its rate adds the waiting time over any of them that lengthens the wait by a quarter or more in some method. An untested one may still be the slowest. A rate is along that one way, and counts no time in any minimum but the start. A hop's end may fall further. A single hop may be undone, so these aren't the activation energies of diffusion. Climbing-image nudged elastic bands (NEBs) ran towards the likeliest neighbouring minima. A saddle was sought at each hump, and any that converged was relaxed down both sides, until saddles, or NEBs with no hump, joined the two ends, or a few rounds had run. The lowest hops found are given, with each sort of end in turn. Rates are from harmonic transition-state theory with quantum modes and no thermal expansion, times Skodje and Truhlar's tunnelling factor for a parabolic barrier. A prefactor is one saddle's rate divided by exp(−barrier/kT), so it includes the zero-point energy, which the barrier leaves out. Every method's rate has r²SCAN's prefactor, in which any other mode within 15 cm⁻¹ of zero counts as 15. The modes are the whole cell's, at the lower cutoff. Structures and charges are r²SCAN's. A metal counts as bonded to O and to H within 2.65 and 2.45 Å for In and 2.65 and 2.35 Å for Nb. A bond to O is broken or made if it passes that by 0.15 Å on both sides. Coordinates are in Å from the O, the vacant site, the H or the middle of two H.", "film's_making": "The film is modelled by 6 cubic and periodic cells of 160 atoms, with no surface and no hydrogen of their own. They're fully oxidised (In at +3, Nb at +5), so no cation dopes them, and they have no carriers. A learned potential cooled each from a melt, at 30 K/ps from 1,900 to 700 K, at no pressure. Its cations began mixed at random, and cells so small can't show whether they would separate. r²SCAN relaxed the cells to zero pressure, though a cube keeps a shear stress, mostly of 1 to 2 GPa, and aged them: it put a vacancy (neutral, and +2) or a proton at each O, or a hydride beside each metal atom, relaxed, undid that and relaxed again, and kept forms that were over 0.04 eV lower with no O–O or metal–metal bond. A wider search can still find lower ones. A sputtered or ALD film isn't made so, and its structure may differ.", "known_errors": "A random sample of defects was repeated, across some tens of amorphous oxides of In or Sn with various other cations. At the same structures, 55 r²SCAN barriers differed in VASP by 0.04 eV (root mean square; 5% of their mean). Against the RPA at the same structures, 227 barriers differed by 14% of their mean in r²SCAN, 8% in HSE06, 7% in DD-PBE0 and 18% in HISS (root mean squares). On average r²SCAN's were 7% lower, and HISS's 7% higher. The following tests are of the same methods in amorphous In–Ga–Zn oxides, and not in this film. At 34 sites r²SCAN's search was repeated with twice the effort and another seed. Of their 50 lowest barriers, 37 stayed within 0.05 eV. The rest moved by a median of 24%, and three several-fold, mostly as the defect began in another form. At the full cutoff and with opposite finite differences, 12 hops' r²SCAN prefactors moved by 0.08 of a decade (root mean square; 20%), but the harmonic approximation itself wasn't tested. Converged again in cells eight times as large, in r²SCAN at the lower cutoff, 61 barriers moved by 0.10 eV (root mean square; 12% of their mean), and most where the defect rearranges the film widely. Nine more had saddles whose filled level lay over r²SCAN's conduction edge or within 0.3 eV of it, and at least four of those ionised. Even with their electrons kept at the defect, the nine fell by 25% on average (17% in HSE06 at those structures), and two by over 75%.", "lab_check": "Nothing that this method gives for defects in this film has been checked against measurements. Against six measured amorphous oxides with Sn or Mg, HSE06's gaps were on average 31% too narrow, and HISS's and DD-PBE0's 12 and 15% off (root mean squares). What follows is of the same method in oxides of In, Ga and Zn alone. We found no measured barrier or rate that is known to be this defect's, so these values are unchecked. Models of films' anneals and transistors' drift that were built on like calculations have missed their tests against measurements.", "cell": {"atoms": "In50 Nb10 O100", "side_Å": 13.0, "film's_density_g/cm³": 6.45}, "site": "cell 3, site 82 (InNb), an O that was chosen at random, apart from its cell's others", "charges": [{"charge": "+1", "start": {"vacant_O_site_in_the_perfect_film,_which_isn't_the_chosen_one": {"its_metals_(and_how_many_O_each_has)": "In at 2.01 Å (4 O), Nb at 2.05 Å (5 O), In at 2.17 Å (6 O)", "Bader_charge_e": -1.25, "electron's_potential_energy_over_the_mean_at_O_eV": 0.21}, "hydrogen_is": "H on metal", "hydrogen": [{"nearest_O_Å": 2.574, "its_metals": "In at 1.84 Å (5 O), In at 2.10 Å (5 O)", "Bader_charge_e": -0.43}]}, "search": "72 relaxations at neighbouring places, 22 NEBs and 28 saddles", "ionising": "It can give electrons to the conduction band, as it becomes a hydroxyl. In r²SCAN the lowest such way found has its top 1.68 eV over the start. That is only an upper bound, and has no rate, since the band lies well over its true edge at this k-point.", "hops": [{"hop": "H moves among the metals", "saddles_on_the_way": 2, "H_moves_Å": [4.18], "film's_change": {"furthest_move": "O by 0.62 Å", "move_over_0.5_Å": "1 O", "bonds_broken": "1 In–O"}, "saddle": {"its_unstable_mode_moves_most": "H", "hydrogen": [{"nearest_O_Å": 2.43, "its_metals": "In at 1.88 Å (4 O), Nb at 2.29 Å (6 O)", "Bader_charge_e": -0.45}], "atoms_within_3.5_Å_of_the_moving_H_xyz": "H 0.00 0.00 0.00; In -1.07 -1.55 0.07; Nb 1.90 -0.63 -1.12; O 0.91 -2.19 -0.53; O 0.51 -0.05 -2.42; O 2.62 0.28 0.61; O -2.10 -0.53 1.62; O 1.06 1.16 2.55; In -0.97 0.70 2.98; O -1.29 2.42 1.81; O -1.69 -2.30 -1.80; O -2.96 1.24 -1.09", "imaginary_wavenumber_cm⁻¹": 50}, "end": {"hydrogen_is": "H on metal", "hydrogen": [{"nearest_O_Å": 2.33, "its_metals": "In at 1.77 Å (4 O), In at 2.27 Å (5 O)", "Bader_charge_e": -0.38}]}, "end_over_the_start_eV": {"r²SCAN": 0.78, "HSE06": 0.77, "DD-PBE0": 0.77, "HISS": 0.83, "HSE06, relaxed": 0.76}, "barrier_eV": {"r²SCAN": 1.13, "HSE06": 1.16, "DD-PBE0": 1.16, "HISS": 1.23, "HSE06, relaxed": 1.16}, "barrier's_range_across_methods": {"eV": 0.11, "percent_of_their_mean": 9}, "zero-point_change_eV": -0.03, "rates": {"100 °C": {"prefactor_THz": 10.0, "log10_of_the_rate_per_second": {"r²SCAN": -2.2, "HSE06": -2.7, "DD-PBE0": -2.7, "HISS": -3.6, "HSE06, relaxed": -2.7}, "range_in_decades": 1.4, "H's_rate_over_D's": 1.1}, "250 °C": {"prefactor_THz": 8.8, "log10_of_the_rate_per_second": {"r²SCAN": 2.1, "HSE06": 1.7, "DD-PBE0": 1.7, "HISS": 1.1, "HSE06, relaxed": 1.7}, "range_in_decades": 1.0, "H's_rate_over_D's": 1.1}, "400 °C": {"prefactor_THz": 8.2, "log10_of_the_rate_per_second": {"r²SCAN": 4.5, "HSE06": 4.2, "DD-PBE0": 4.2, "HISS": 3.7, "HSE06, relaxed": 4.2}, "range_in_decades": 0.8, "H's_rate_over_D's": 1.1}}}, {"hop": "from H on metal to a hydroxyl", "saddles_on_the_way": 3, "H_moves_Å": [4.74], "film's_change": {"furthest_move": "O by 2.17 Å", "move_over_0.5_Å": "6 O and 2 In", "bonds_broken": "5 In–O and 1 Nb–O", "bonds_made": "2 In–O and 1 Nb–O"}, "saddle": {"its_unstable_mode_moves_most": "H", "hydrogen": [{"nearest_O_Å": 1.445, "next_O_Å": 2.27, "between_those_O_Å": 2.85, "nearest_O's_metals": "In at 2.13 Å (5 O), In at 2.16 Å (6 O), In at 2.17 Å (5 O)", "its_metals": "In at 1.88 Å (4 O)", "Bader_charge_e": -0.1}], "atoms_within_3.5_Å_of_the_moving_H_xyz": "H 0.00 0.00 0.00; O 1.06 0.23 -0.96; In -1.70 0.63 -0.49; O 0.55 -2.13 0.55; Nb 0.06 -1.17 2.06; O 1.79 -0.06 1.63; In 1.86 1.97 0.05; O -1.45 -0.97 -2.21; O -0.13 2.73 0.73; In 2.78 -0.84 -0.19; In 0.49 -0.40 -2.91; O -1.04 2.08 -1.94; O -3.40 -0.65 0.03", "imaginary_wavenumber_cm⁻¹": 1319}, "end": {"hydrogen_is": "a hydroxyl", "hydrogen": [{"nearest_O_Å": 0.978, "next_O_Å": 1.91, "between_those_O_Å": 2.78, "nearest_O's_metals": "In at 2.17 Å (5 O), In at 2.25 Å (5 O), In at 2.35 Å (6 O)", "Bader_charge_e": 0.58}], "trapped_electrons": {"of_the_highest_filled_level": "In with 4 O has 29% (and gains 0.96 e), Nb with 5 O has 15% (and gains 0.25 e)", "closest_of_those_metals": "In–Nb at 3.18 Å, against 3.60 in the perfect film"}}, "end_over_the_start_eV": {"r²SCAN": 1.86, "HSE06": 1.66, "DD-PBE0": 1.67, "HISS": 1.69, "HSE06, relaxed": 1.64}, "barrier_eV": {"r²SCAN": 2.92, "HSE06": 2.84, "DD-PBE0": 2.85, "HISS": 2.95, "HSE06, relaxed": 2.83}, "barrier's_range_across_methods": {"eV": 0.12, "percent_of_their_mean": 4}, "zero-point_change_eV": -0.04, "rates": {"100 °C": {"prefactor_THz": 2300.0, "log10_of_the_rate_per_second": {"r²SCAN": -24.1, "HSE06": -23.0, "DD-PBE0": -23.1, "HISS": -24.5, "HSE06, relaxed": -22.9}, "range_in_decades": 1.7, "H's_rate_over_D's": 3.7}, "250 °C": {"prefactor_THz": 890.0, "log10_of_the_rate_per_second": {"r²SCAN": -13.2, "HSE06": -12.4, "DD-PBE0": -12.5, "HISS": -13.5, "HSE06, relaxed": -12.3}, "range_in_decades": 1.2, "H's_rate_over_D's": 2.0}, "400 °C": {"prefactor_THz": 660.0, "log10_of_the_rate_per_second": {"r²SCAN": -7.0, "HSE06": -6.4, "DD-PBE0": -6.5, "HISS": -7.3, "HSE06, relaxed": -6.4}, "range_in_decades": 0.9, "H's_rate_over_D's": 1.7}}}, {"hop": "from H on metal to a hydroxyl", "saddles_on_the_way": 3, "H_moves_Å": [2.71], "film's_change": {"furthest_move": "O by 2.24 Å", "move_over_0.5_Å": "5 O", "bonds_broken": "3 In–O and 1 Nb–O", "bonds_made": "1 In–O and 1 Nb–O"}, "saddle": {"its_unstable_mode_moves_most": "H", "hydrogen": [{"nearest_O_Å": 1.547, "its_metals": "In at 1.79 Å (3 O)", "Bader_charge_e": 0.02}], "atoms_within_3.5_Å_of_the_moving_H_xyz": "H 0.00 0.00 0.00; O -1.24 0.91 -0.17; In 1.05 -0.47 -1.38; O -1.55 -1.75 -0.58; O 2.11 1.85 0.00; Nb -2.80 -0.32 -0.35; In -0.84 2.87 0.18; O 1.15 1.21 -2.69; Nb 2.17 -2.16 1.52", "imaginary_wavenumber_cm⁻¹": 1069}, "end": {"hydrogen_is": "a hydroxyl", "hydrogen": [{"nearest_O_Å": 0.971, "next_O_Å": 2.46, "between_those_O_Å": 2.88, "nearest_O's_metals": "In at 2.15 Å (5 O), Nb at 2.36 Å (5 O), In at 2.50 Å (5 O)", "Bader_charge_e": 0.58}], "trapped_electrons": {"of_the_highest_filled_level": "In with 5 O has 29% (and gains 0.90 e), Nb with 5 O has 16% (and gains 0.25 e)", "closest_of_those_metals": "In–Nb at 3.12 Å, against 3.60 in the perfect film"}}, "end_over_the_start_eV": {"r²SCAN": 2.0, "HSE06": 1.85, "DD-PBE0": 1.86, "HISS": 1.93, "HSE06, relaxed": 1.84}, "barrier_eV": {"r²SCAN": 3.25, "HSE06": 3.19, "DD-PBE0": 3.2, "HISS": 3.36, "HSE06, relaxed": 3.17}, "barrier's_range_across_methods": {"eV": 0.19, "percent_of_their_mean": 6}, "zero-point_change_eV": -0.04, "rates": {"100 °C": {"prefactor_THz": 1300.0, "log10_of_the_rate_per_second": {"r²SCAN": -28.8, "HSE06": -28.0, "DD-PBE0": -28.1, "HISS": -30.2, "HSE06, relaxed": -27.7}, "range_in_decades": 2.5, "H's_rate_over_D's": 2.5}, "250 °C": {"prefactor_THz": 790.0, "log10_of_the_rate_per_second": {"r²SCAN": -16.4, "HSE06": -15.8, "DD-PBE0": -15.9, "HISS": -17.4, "HSE06, relaxed": -15.6}, "range_in_decades": 1.8, "H's_rate_over_D's": 1.8}, "400 °C": {"prefactor_THz": 670.0, "log10_of_the_rate_per_second": {"r²SCAN": -9.5, "HSE06": -9.1, "DD-PBE0": -9.1, "HISS": -10.3, "HSE06, relaxed": -8.9}, "range_in_decades": 1.4, "H's_rate_over_D's": 1.6}}}, {"hop": "from H on metal to a hydroxyl", "saddles_on_the_way": 3, "H_moves_Å": [6.0], "film's_change": {"furthest_move": "O by 2.17 Å", "move_over_0.5_Å": "5 O and 1 In", "bonds_broken": "4 In–O and 1 Nb–O", "bonds_made": "2 In–O and 1 Nb–O"}, "saddle": {"its_unstable_mode_moves_most": "H", "hydrogen": [{"nearest_O_Å": 1.607, "its_metals": "In at 1.79 Å (4 O)", "Bader_charge_e": -0.04}], "atoms_within_3.5_Å_of_the_moving_H_xyz": "H 0.00 0.00 0.00; O 0.10 -0.71 -1.44; In 0.09 1.70 0.57; In -1.60 -1.88 0.43; O -2.34 -0.13 1.14; O 2.41 1.09 -0.22; O 2.02 -1.37 1.31; In 1.92 0.29 -2.10; O 0.38 2.86 -1.19; O -0.13 -3.27 0.12; O -1.87 2.58 1.08; In -1.45 -1.11 -2.89; Nb 1.56 -0.66 3.01", "imaginary_wavenumber_cm⁻¹": 930}, "end": {"hydrogen_is": "a hydroxyl", "hydrogen": [{"nearest_O_Å": 0.97, "next_O_Å": 2.44, "between_those_O_Å": 2.93, "nearest_O's_metals": "In at 2.19 Å (5 O), In at 2.21 Å (5 O)", "Bader_charge_e": 0.57}], "trapped_electrons": {"of_the_highest_filled_level": "In with 4 O has 31% (and gains 0.95 e), Nb with 5 O has 16% (and gains 0.24 e)", "closest_of_those_metals": "In–Nb at 3.09 Å, against 3.60 in the perfect film"}}, "end_over_the_start_eV": {"r²SCAN": 1.57, "HSE06": 1.33, "DD-PBE0": 1.34, "HISS": 1.29, "HSE06, relaxed": 1.34}, "barrier_eV": {"r²SCAN": 3.41, "HSE06": 3.38, "DD-PBE0": 3.39, "HISS": 3.61, "HSE06, relaxed": 3.35}, "barrier's_range_across_methods": {"eV": 0.26, "percent_of_their_mean": 7}, "zero-point_change_eV": -0.04, "rates": {"100 °C": {"prefactor_THz": 1100.0, "log10_of_the_rate_per_second": {"r²SCAN": -31.0, "HSE06": -30.6, "DD-PBE0": -30.8, "HISS": -33.7, "HSE06, relaxed": -30.2}, "range_in_decades": 3.5, "H's_rate_over_D's": 2.2}, "250 °C": {"prefactor_THz": 780.0, "log10_of_the_rate_per_second": {"r²SCAN": -18.0, "HSE06": -17.7, "DD-PBE0": -17.8, "HISS": -19.9, "HSE06, relaxed": -17.4}, "range_in_decades": 2.5, "H's_rate_over_D's": 1.7}, "400 °C": {"prefactor_THz": 680.0, "log10_of_the_rate_per_second": {"r²SCAN": -10.7, "HSE06": -10.5, "DD-PBE0": -10.6, "HISS": -12.2, "HSE06, relaxed": -10.3}, "range_in_decades": 1.9, "H's_rate_over_D's": 1.6}}}]}], "note_on_the_runs": "A run of rough relaxations has up to four, with the time of all and the steps of the longest.", "run_times": ["rough r²SCAN relaxations of a search, in our DFT code, 18 runs (160 atoms): 514 to 1,749 s each on 4 vCPUs (AMD EPYC, Intel Xeon).", "rough r²SCAN bands, with their saddles and descents, in our DFT code, 22 runs (160 atoms): 255 to 6,030 s each on 4 vCPUs (AMD EPYC, Intel Xeon).", "r²SCAN saddle search and single point, in our DFT code, 5 runs (160 atoms): 285 to 1,006 s each on 8 vCPUs (AMD EPYC, Intel Xeon).", "single points in HSE06, DD-PBE0, HISS, with the search for lower states, in our DFT code, 3 runs (160 atoms): 48 to 51 s each on one H100.", "HSE06 saddle search and single point, in our DFT code (160 atoms): 42 s on one H100.", "r²SCAN relaxation and single point, in our DFT code, 4 runs (160 atoms): 241 to 565 s each on 8 vCPUs (AMD EPYC).", "HSE06 relaxation and single point, in our DFT code (160 atoms): 28 s on one H100.", "the whole cell's rough r²SCAN force constants, by finite differences, in our DFT code, 5 runs (160 atoms): 169 to 217 s each on one H100.", "single points in HSE06, DD-PBE0, HISS, with the search for lower states, in our DFT code (160 atoms): 2,110 s on 32 vCPUs (AMD EPYC).", "HSE06 saddle search and single point, in our DFT code, 3 runs (160 atoms): 964 to 1,037 s each on 16 vCPUs (AMD EPYC).", "single points in HSE06, DD-PBE0, HISS, with the search for lower states, in our DFT code, 4 runs (160 atoms): 703 to 1,507 s each on 16 vCPUs (AMD EPYC, Intel Xeon).", "HSE06 relaxation and single point, in our DFT code, 3 runs (160 atoms): 623 to 2,098 s each on 16 vCPUs (AMD EPYC, Intel Xeon)."]}